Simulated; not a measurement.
{"property": "local vibrational modes of a defect", "host": "zinc-blende GaP", "formula": "GaP", "defect": "S on a site of P paired with an interstitial H", "symbol": "S_P–H_i", "charge": "0", "space_group_of_the_host": "F-43m", "series": ["Local modes of an interstitial H paired with another defect, in zinc-blende GaP", "Local modes of S_P–H_i in zinc-blende GaP, by charge", "Local modes of S_P–H_i(0) across hosts"], "method": "Every value is calculated by DFT, and not measured, in the plane-wave PAW program VASP 6.6.1, and is in the meta-GGA r²SCAN unless it's under another method's name. The cell has 64 sites, on the lattice of r²SCAN in our DFT code, with a shifted 2×2×2 k-mesh, a cutoff of 500 eV and the PAW files Ga_d_GW, H_GW, P_GW and S_GW. Each run began with a rough one in PBEsol. The form and spin that it starts from were the lowest at this charge in HSE06, in a search of many sites, shapes and spins in our DFT code, on an earlier build, in which this charge is stable for some Fermi levels. That leaves out states whose carrier spreads into the host's bands. Such a search misses a lower form in about 4% of cases. r²SCAN relaxed that start, and moved each light atom (H#2 and S#1) by ±0.02 Å along three axes. The other force constants began as the perfect supercell's in r²SCAN, with guessed springs for new bonds. Those that a local mode needs were then calculated, by further moves along it, until at least 95% of it lay along calculated moves. That analysis is by our own code. To compare methods, r²SCAN, the screened hybrid HSE06 and the GGAs PBEsol and RPBE were each set to relax the defect in a cell of 64 sites with one k-point, and to move it there along the highest of those modes, up to three (only the highest of a degenerate set), allowing for a small change in their shape. All keep that one lattice. Each method's own would change its values. A stretch's anharmonic levels solve Schrödinger's equation on r²SCAN's curve along that mode alone. That leaves out its coupling to bends, rotation and the neighbours' own motion, which matters most for H between two atoms or in a strong hydrogen bond. There is no dispersion term, spin–orbit coupling, temperature or zero-point expansion of the lattice.", "lab_check": "For modes of H, r²SCAN passed a check against 43 measured lines, mostly stretches, in Si, Ge, III–V and II–VI compounds and oxides. Taking the anharmonic fundamental where one is given, it was 3.3% off on average and 12% at worst, and its changes between defects in one host were 15% off, with the right sign in all 61 that were over 3%. Ten of those stretches have only a harmonic value, which was 5% too high on average. With the same anharmonic shifts, HSE06 was about 4% off (mostly too high), PBEsol 6% (mostly too low) and RPBE 3%. For modes of heavier atoms, r²SCAN passed a check against 45 measured lines in semiconductors, with none in an oxide. It found no mode for one. Its harmonic values of the rest were 2.0% off on average and 9% at worst, and its changes between defects in one host were 8% off, with the right sign in 269 of the 270 that were over 3%. HSE06 was about 2% off, and PBEsol and RPBE 3 to 4% too low. Over both H and heavier atoms, 45 isotope shifts were 4.6% off. Most of the measured lines were read in abstracts, reviews and tables, and no mode in a gap of the host's bands was among them.", "known_error": "No larger cell was tried in this host. In silicon, a cell of this size with this k-mesh mostly gave wavenumbers up to 3% lower than one of 216 sites, and another structure for H beside Pt or Ag. Harder PAW files at 950 eV changed 115 defects' modes by 0.5% on average and 7% at most. Moving every atom changed three defects' by at most 0.2%. A mode near a band's edge can count as local in one cell and not in another, and one can be missed if it's weakly localised, above all in a gap, or if it lies mostly on a displaced neighbour. Under 1,000 cm⁻¹ HSE06's values, which come from its forces, are now and then rough. ", "definitions": "A local mode here lies outside the perfect crystal's phonon bands (over 1% above their top, or in a gap and 2.5% clear of them), and has at least 30% of its kinetic energy on the light atoms and their neighbours. The defect's other atoms may have modes of their own, which are given apart, and only where they were calculated and lie over 2% above the bands. The point group is that of the atoms within about 3 Å of the defect, to 0.05 Å. Modes that it makes degenerate are given as one, at their mean, since the cell's shape and its k-points can split them, and can lower the point group too. Wavenumbers are harmonic unless they're called anharmonic, and are for each element's commonest isotope. Whether a mode shows in infrared absorption or Raman scattering isn't calculated. A light atom's force constants and own wavenumbers are with every other atom held, along its three principal axes, and aren't lines of a spectrum. Its quartiles are those of the wavenumbers among which its kinetic energy along that axis is shared once all atoms move. Inside the host's bands these are rough, since they rest mostly on the perfect crystal's force constants, and are no sharp lines. A small v is a vacancy.", "structure_in_r²SCAN": {"shape": "One S lies on a 4-fold site of P, with 3 Ga at 2.37 Å. One H lies between the sites, with 1 Ga at 1.62 Å. Those two atoms are 4.78 Å apart.", "point_group": "C3v", "atoms_Å": {"S#1": "0.000 0.000 0.000", "H#2": "-2.760 -2.759 -2.759", "Ga#3": "-1.825 -1.826 -1.825", "Ga#4": "1.373 -1.361 1.373", "Ga#5": "-1.360 1.373 1.373", "Ga#6": "1.373 1.373 -1.360"}, "largest_force_left_eV/Å": 0.008}, "electrons_in_r²SCAN": {"net_spin_μB": 0, "least_gap_within_one_spin_at_the_k_point_eV": 2.37, "energies_of_other_net_spins_above_it_unrelaxed_with_64_sites_and_one_k_point_eV": {"2 μB": 2.34}}, "top_of_the_host's_phonon_bands_in_r²SCAN": "398 cm⁻¹, from the force constants of a perfect cell of 216 sites. Those lack the long-range field of the longest longitudinal optical waves, which may lie higher, or in a gap. Without that field a gap among the optical bands can also close, and a mode in it then isn't listed.", "local_modes": [{"r²SCAN_wavenumber_cm⁻¹": 1695, "degeneracy": 1, "lies": "326% above the host's phonon bands", "motion": "It mainly stretches Ga#3–H#2.", "shares_of_its_kinetic_energy": {"H#2": 0.99}, "moves_for_a_longest_of_1": {"H#2": "-0.58 -0.58 -0.58"}, "changes_of_bonds_with_those_moves": {"H#2–Ga#3": 1.01}, "direction_of_H#2's_move": "0° from a ⟨111⟩ direction", "isotopes_in_r²SCAN": [{"change": "D in place of H at H#2", "wavenumber_cm⁻¹": 1204, "shift_cm⁻¹": -490.1, "ratio_of_H's_to_D's": 1.407}], "anharmonic_in_r²SCAN": {"fundamental_cm⁻¹": 1635, "change_from_the_harmonic_%": -3.5, "first_overtone_cm⁻¹": 3215, "fundamental_with_D_cm⁻¹": 1174, "ratio_of_H's_to_D's": 1.393, "change_in_Ga#3–H#2_in_Å_and_energy_in_eV": ["-0.360 1.229", "-0.180 0.227", "0.000 0.000", "0.180 0.131", "0.360 0.421", "0.540 0.774"], "notes": ["Of the terms that are left out, the neighbours' giving way to its mean pull would by itself lower it by roughly 2%."]}, "by_method_with_64_sites_and_one_k_point_cm⁻¹": {"r²SCAN": 1698, "HSE06": 1677, "PBEsol": 1580, "RPBE": 1580}, "methods'_range_as_%_of_their_mean": 7.2}, {"r²SCAN_wavenumber_cm⁻¹": 820, "degeneracy": 2, "split_in_this_cell_into_cm⁻¹": [821, 819], "lies": "106% above the host's phonon bands", "motion": "H#2 moves across its bond to Ga#3: a bend, or wag.", "shares_of_its_kinetic_energy": {"H#2": 0.98}, "isotopes_in_r²SCAN": [{"change": "D in place of H at H#2", "wavenumber_cm⁻¹": 589, "shift_cm⁻¹": -231.1, "ratio_of_H's_to_D's": 1.392}], "by_method_with_64_sites_and_one_k_point_cm⁻¹": {"r²SCAN": 804, "HSE06": 820, "PBEsol": 727, "RPBE": 780}, "methods'_range_as_%_of_their_mean": 11.9}, {"r²SCAN_wavenumber_cm⁻¹": 300, "degeneracy": 2, "split_in_this_cell_into_cm⁻¹": [300, 300], "lies": "in the gap between the host's phonon bands, from 255 to 329 cm⁻¹", "shares_of_its_kinetic_energy": {"S#1": 0.76, "Ga#4": 0.05, "Ga#5": 0.05, "Ga#6": 0.05}, "isotopes_in_r²SCAN": [{"change": "³⁴S in place of ³²S at S#1", "wavenumber_cm⁻¹": 293, "shift_cm⁻¹": -6.8}], "by_method_with_64_sites_and_one_k_point_cm⁻¹": {"r²SCAN": 299, "HSE06": 302, "PBEsol": 292, "RPBE": 292}, "methods'_range_as_%_of_their_mean": 3.3}], "modes_above_the_bands_on_the_defect's_other_atoms": [{"r²SCAN_wavenumber_cm⁻¹": 413, "atom_with_the_largest_share": "P (37%), 2.8 Å from the nearest light atom, with Ga at 2.32 Å, Ga at 2.34 Å, Ga at 2.34 Å, Ga at 2.37 Å and H at 2.83 Å"}, {"r²SCAN_wavenumber_cm⁻¹": 412, "atom_with_the_largest_share": "P (39%), 2.8 Å from the nearest light atom, with Ga at 2.32 Å, Ga at 2.34 Å, Ga at 2.34 Å, Ga at 2.37 Å and H at 2.83 Å"}], "light_atoms_in_r²SCAN": [{"atom": "H#2", "neighbours_Å": {"Ga#3": 1.618}, "principal_axes": [{"axis": "-0.58 -0.58 -0.58", "force_constant_eV/Å²": 10.5, "own_wavenumber_cm⁻¹": 1687, "quartiles_cm⁻¹": [1690, 1690, 1690]}, {"axis": "0.10 -0.75 0.65", "force_constant_eV/Å²": 2.45, "own_wavenumber_cm⁻¹": 813, "quartiles_cm⁻¹": [820, 820, 820]}, {"axis": "-0.81 0.32 0.49", "force_constant_eV/Å²": 2.44, "own_wavenumber_cm⁻¹": 811, "quartiles_cm⁻¹": [820, 820, 820]}], "harmonic_zero_point_energy_saved_by_D_meV": 60}, {"atom": "S#1", "neighbours_Å": {"Ga#4": 2.371, "Ga#6": 2.371, "Ga#5": 2.371}, "principal_axes": [{"axis": "0.29 -0.81 0.52", "force_constant_eV/Å²": 9.46, "own_wavenumber_cm⁻¹": 284, "quartiles_cm⁻¹": [300, 300, 300]}, {"axis": "0.76 -0.13 -0.63", "force_constant_eV/Å²": 9.46, "own_wavenumber_cm⁻¹": 284, "quartiles_cm⁻¹": [300, 300, 300]}, {"axis": "0.58 0.58 0.58", "force_constant_eV/Å²": 5.17, "own_wavenumber_cm⁻¹": 210, "quartiles_cm⁻¹": [140, 230, 240]}]}], "bonds_by_method_with_64_sites_and_one_k_point_Å": {"H#2–Ga#3": {"r²SCAN": 1.619, "HSE06": 1.627, "PBEsol": 1.645, "RPBE": 1.647}, "mean from S#1 to Ga#4, Ga#6 and Ga#5": {"r²SCAN": 2.369, "HSE06": 2.366, "PBEsol": 2.371, "RPBE": 2.378}}, "host_crystal": {"primitive_cell_Å": ["2.7260 -2.7260 0.0000", "-2.7260 0.0000 -2.7260", "2.7260 2.7260 0.0000"], "supercell_matrices": {"64 sites": [[-2, -4, -2], [-2, 0, 2], [-2, 0, -2]]}}, "run_times": ["r²SCAN relaxation, force constants and local modes, in VASP, in the small cell, on a 2×2×2 k-mesh (65 atoms): 4,689 s on 32 vCPUs (AMD EPYC).", "r²SCAN relaxation and displacements, in VASP, in the small cell (65 atoms): 1,102 s on 16 vCPUs (AMD EPYC).", "HSE06 relaxation and displacements, in VASP, in the small cell (65 atoms): 1,799 s on 32 vCPUs (AMD EPYC).", "PBEsol relaxation and displacements, in VASP, in the small cell (65 atoms): 289 s on 16 vCPUs (AMD EPYC).", "RPBE relaxation and displacements, in VASP, in the small cell (65 atoms): 330 s on 16 vCPUs (AMD EPYC).", "r²SCAN single point at another spin, in VASP, in the small cell (65 atoms): 245 s on 16 vCPUs (AMD EPYC)."]}